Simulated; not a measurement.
{"material": "P6₃/mmc Ta₂GaC(0001) on R-3m RbNdS₂(0001)", "family": "metals on semiconductors and insulators", "design": {"substrate": "RbNdS2", "film": "Ta2GaC", "fit": 1}, "method": "One abrupt interface between two stoichiometric slabs in vacuum, at 0 K, with the film strained to the substrate. Indices are on the axes of each space group's standard setting. Each crystal was relaxed beforehand in r²SCAN+rVV10 in VASP. The learned potential PET-MAD ranked its faces and endings, and with D3 chose the arrangement, and but for magnetic metals and some other magnets set the film's thinning and inner displacements and each slab's far face, which DFT holds as they are. r²SCAN+rVV10 in our DFT code (PAW, 480 eV, dipole correction) relaxed up to 6 Å on each side of the interface, and the same atoms of each slab alone, for up to three pairs of endings. The values are those of the pair with the highest work of separation less the cost of its two cuts, which is the potential's less what the bare slabs gain in DFT. Band edges are those of the unstrained bulk crystals in HSE06, plus any spin–orbit shift from r²SCAN in VASP, lined up by the atoms' potentials in each slab's middle, and followed to the interface along any field there.", "check_against_measurements": {"summary": "The barriers were compared with published measurements on 249 pairs, whatever face was measured and with a pair's two barriers related by its measured gap, and were 0.45 eV off for electrons and 0.53 for holes (root mean square), with the largest misses on wide gaps. Their differences between two substrates under one metal beat predicting none, though for electrons only narrowly without the gaps of over 5 eV, but those between two metals on one substrate didn't: they were 0.44 eV off against 0.38, though 70% of those measured at 0.2 eV or more had the right sign. The works were compared with those of 62 pairs, mostly from liquid drops on ceramics or glass and then raised by 28% (the median by which the solid metals' calculated surface energies exceed their liquids' measured surface tensions), and were 0.76 J/m² too high on average, most of all on nitrides, SiC and diamond, and their differences were worse than predicting none (1.04 against 0.54 J/m²). The dipole is unchecked. Where two metals' barriers were calculated to differ by 0.65 eV or more, the measured difference was typically a third of that, so a ranking of metals is the calculation's, and may not hold in real contacts. The 25 electron barriers that were calculated at 0.6 eV or less, with 1.5 eV or more for holes, were 0.5 eV too low on average. About a fifth of the library was added after this comparison: most of its magnets, ordered alloys and semimetals, every crystal of over 24 atoms, and those with Pr, Nd or a noble gas. Eleven electron barriers with those metals, seven of them Cr's, were then 0.77 eV off, or 0.43 without Cr on BN, which was 2.2 eV too low. Three more were stopped unfinished.", "properties": {"electron barrier": {"bar": "missed, with an error in a change of substrate of 0.63 eV, against a bar of 0.40 and 1.31 for predicting no change", "least_change_taken_as_resolved": "0.65 eV"}, "hole barrier": {"bar": "missed, with an error in a change of substrate of 0.80 eV, against a bar of 0.40 and 1.71 for predicting no change", "least_change_taken_as_resolved": "0.8 eV"}}, "failed": {"a barrier's change between two metals on one substrate": "an error of 0.44 eV, against a bar of 0.40 and 0.38 for predicting no change", "work of separation": "an error in a change of 1.04 J/m², against a bar of 0.45 and 0.54 for predicting no change"}}, "known_limit": "Against measurements of liquid metals on crystals with a gap, this method's works of separation did worse than predicting no change. They are those of ideal, clean faces, and can be many times the measured ones, above all on diamond, SiC and nitrides.", "warnings": ["The 4f electrons of Nd are held in the core, as for a trivalent atom, by pslibrary's PAW files with an added f projector that was set by agreement with VASP.", "In real RbNdS₂, 4f levels can lie inside this gap, which may then be narrower, and neither code has them.", "Nothing tests how far the two crystals would react in time, or whether this interface could be grown. Other faces, endings or oxygen contents can give very different values."], "caution": "Some of these results are doubtful; see the notes after them.", "substrate": {"formula": "RbNdS2", "space_group": "R-3m", "lattice_lengths_A": [4.196, 4.196, 22.913], "face": "(0001)", "cells_in_the_ending": 2, "outer_planes_before_relaxing": "Rb, S₂ at 2.3 Å", "on_the_relaxed_bare_face": "each element's outermost atom lies at a depth of 0.0 Å for Rb, 1.9 Å for S and 3.5 Å for Nd", "hse06_gap_eV": 3.08, "r2scan_rvv10_gap_without_spin_orbit_coupling_eV": 2.53, "spin_orbit_coupling_included": true, "bare_ionisation_energy_eV": 2.46, "bare_electron_affinity_eV": -0.62}, "film": {"formula": "Ta2GaC", "space_group": "P6_3/mmc", "lattice_lengths_A": [3.097, 3.097, 13.534], "face": "(0001)", "cells_in_the_ending": 1, "outer_planes_before_relaxing": "Ga, Ta at 2.1 Å", "on_the_relaxed_bare_face": "each element's outermost atom lies at a depth of 0.0 Å for Ga, 2.2 Å for Ta and 3.3 Å for C", "note": "The lattice lengths are the unstrained crystal's, and the bare levels the strained film's.", "bare_work_function_eV": 4.42}, "fit": "7 cells of Ta₂GaC(0001) on 4 of RbNdS₂(0001), with [41-50] along [1-210], in 61.0 Å² and 104 atoms; the film is strained by +2.4% and +2.4% in the plane and −2.5% along its normal", "values": {"electron_barrier_eV": 2.75, "hole_barrier_eV": 0.32, "work_of_separation_J_per_m2": 0.46, "shortest_distance_across_A": 3.76, "interface_dipole_eV": 2.29}, "standard_errors": {"electron_barrier_eV": 0.2, "hole_barrier_eV": 0.2, "interface_dipole_eV": 0.2}, "definitions": {"electron_barrier_eV": "The substrate's conduction edge less the Fermi level.", "hole_barrier_eV": "The Fermi level less the substrate's valence edge.", "work_of_separation_J_per_m2": "The energy to part the interface into two relaxed slabs, with the film still strained.", "shortest_distance_across_A": "The shortest distance between an atom of the substrate and one of the film.", "interface_dipole_eV": "How far joining raises the film's levels against the substrate's, from where a common vacuum level puts them.", "standard_errors": "Rough allowances for tied endings, a field in a slab, charge in r²SCAN's bands or a semimetal's gap on the k-mesh. They aren't statistical, and leave out the method's own error."}, "search": ["the learned potential PET-MAD, with D3's dispersion, relaxed 32 placings of 2 pairs of endings, and has a work of separation of 0.20 J/m² for this one", "RbNdS₂(0001) is made neutral by a partly filled outer plane, and ends, before relaxing and in 2 cells of its face, in Rb, S₂ at 2.3 Å", "Ta₂GaC ends, before relaxing and in one cell of its face, in Ga, Ta at 2.1 Å", "the potential has no spin, and was given La in place of Nd"], "other_endings": ["in the same DFT with Ta₂GaC ending in Ta, C at 1.2 Å, Ta at 2.5 Å, which ranks 0.09 J/m² behind: electron barrier 2.78 eV, hole barrier 0.30 eV, dipole +2.85 eV and work of separation 0.32 J/m², with a bare work function of 5.01 eV for Ta₂GaC and Ta–Rb nearest across (its joined cell's furthest atom, of Rb, moved 0.18 Å; less sure, for charge in r²SCAN's own bands)"], "bonding": "shortest distance across 3.76 Å (Ga–Rb, the film's atom first); contacts within 1.17 times their covalent radii and 0.7 Å of both atoms' shortest: Ga–Rb 6.6 per nm² at 3.76–3.97 Å", "structure": {"cell_A": [[-8.392, 0.0, 0.0], [4.196, -7.267, 0.0], [0.0, 0.0, 50.4]], "symbols": "Rb S S Nd Nd S S Rb Rb S S Nd Nd S S Rb Rb S S Nd Nd S S Rb Rb S S Nd Nd S S Rb Rb S S Nd Nd S S Rb Rb S S Nd Nd S S Rb Ta C Ta Ga Ta C Ta Ga Ta C Ta Ga Ta C Ta Ga Ta C Ta Ga Ta C Ta Ga Ta C Ta Ga Ta C Ta Ga Ta C Ta Ga Ta C Ta Ga Ta C Ta Ga Ta C Ta Ga Ta C Ta Ga Ta C Ta Ga", "substrate_atoms": 48, "positions_from_the_learned_potential_A": [[-2.13, -3.65, 6.64], [-4.18, -4.83, 8.68], [-2.13, -1.22, 8.63], [0.01, -2.41, 10.18], [-4.22, -2.43, 10.25], [-2.08, -3.62, 11.8], [2.07, -3.64, 11.79], [-2.1, -1.21, 14.05], [-4.2, -4.84, 14.05], [-4.2, -2.42, 16.34], [-0.0, -2.42, 16.34], [-6.29, -3.63, 17.87], [-2.1, -3.63, 17.87], [-2.1, -1.21, 19.4], [-4.2, -4.84, 19.4], [0.0, -2.42, 21.69], [-4.2, -2.42, 21.69], [-2.12, -3.65, 23.89], [-4.18, -7.25, 23.9], [-4.22, -4.86, 25.55], [-2.09, -1.21, 25.46], [-0.02, -2.43, 26.97], [-4.17, -2.41, 27.03], [-2.03, -3.58, 29.18], [-4.23, -0.02, 6.64], [-6.28, -1.2, 8.68], [-0.03, -4.86, 8.63], [2.11, -6.05, 10.18], [-2.12, -6.06, 10.25], [0.02, -7.25, 11.8], [-0.02, -0.01, 11.79], [0.0, -4.84, 14.05], [-6.29, -1.21, 14.05], [-2.1, -6.06, 16.34], [2.1, -6.06, 16.34], [-8.39, -0.0, 17.87], [-4.2, -0.0, 17.87], [0.0, -4.84, 19.4], [-6.29, -1.21, 19.4], [2.1, -6.06, 21.69], [-2.1, -6.06, 21.69], [-4.22, -0.01, 23.88], [-6.27, -3.62, 23.9], [-6.31, -1.22, 25.54], [0.01, -4.84, 25.46], [2.06, -6.08, 26.98], [-2.07, -6.04, 27.04], [-4.19, -0.01, 29.17], [2.75, -5.48, 43.76], [3.35, -7.21, 42.54], [-3.85, -5.82, 41.37], [2.75, -5.48, 39.27], [-3.84, -5.82, 37.16], [3.34, -7.21, 35.94], [2.75, -5.45, 34.76], [-3.84, -5.79, 32.65], [-2.64, -4.44, 43.76], [-2.04, -6.17, 42.54], [-0.85, -4.78, 41.37], [-2.64, -4.44, 39.27], [-0.84, -4.78, 37.16], [-2.03, -6.16, 35.94], [-2.64, -4.44, 34.77], [-0.79, -4.82, 32.56], [-5.04, -2.36, 43.76], [-4.44, -4.09, 42.54], [-3.25, -2.71, 41.37], [-5.04, -2.36, 39.27], [-3.24, -2.7, 37.16], [-4.43, -4.09, 35.95], [-5.05, -2.36, 34.78], [-3.3, -2.75, 32.57], [0.35, -3.4, 43.76], [0.95, -5.13, 42.54], [2.15, -3.75, 41.37], [0.36, -3.4, 39.27], [2.15, -3.74, 37.17], [0.95, -5.13, 35.94], [0.37, -3.39, 34.75], [-6.22, -3.71, 32.66], [-2.04, -1.32, 43.76], [-1.44, -3.05, 42.54], [-0.25, -1.67, 41.37], [-2.04, -1.32, 39.27], [-0.25, -1.67, 37.16], [-1.44, -3.05, 35.94], [-2.04, -1.32, 34.75], [-0.23, -1.66, 32.64], [-0.25, -6.52, 43.76], [-3.84, -0.98, 42.54], [1.55, -6.86, 41.37], [-0.24, -6.52, 39.27], [1.55, -6.86, 37.16], [-3.83, -0.97, 35.94], [-0.24, -6.52, 34.76], [1.6, -6.83, 32.6], [-7.44, -0.29, 43.76], [-6.84, -2.01, 42.54], [-5.64, -0.63, 41.37], [-7.44, -0.29, 39.27], [-5.64, -0.62, 37.16], [-6.84, -2.01, 35.95], [-7.45, -0.27, 34.77], [-5.7, -0.64, 32.62]], "relaxed_positions_A": [[-2.13, -3.65, 6.64], [-4.18, -4.83, 8.68], [-2.13, -1.22, 8.63], [0.01, -2.41, 10.18], [-4.22, -2.43, 10.25], [-2.08, -3.62, 11.8], [2.07, -3.64, 11.79], [-2.1, -1.21, 14.05], [-4.2, -4.84, 14.05], [-4.2, -2.42, 16.34], [0.0, -2.42, 16.34], [-6.29, -3.63, 17.87], [-2.1, -3.63, 17.87], [-2.1, -1.21, 19.4], [-4.2, -4.84, 19.4], [0.0, -2.42, 21.69], [-4.2, -2.42, 21.69], [-2.1, -3.66, 23.98], [-4.15, -7.27, 24.0], [-4.19, -4.87, 25.59], [-2.07, -1.22, 25.5], [-0.01, -2.46, 27.01], [-4.14, -2.43, 27.07], [-2.01, -3.64, 29.2], [-4.23, -0.02, 6.64], [-6.28, -1.2, 8.68], [-0.03, -4.86, 8.63], [2.11, -6.05, 10.18], [-2.12, -6.06, 10.25], [0.02, -7.25, 11.8], [-0.02, -0.01, 11.79], [0.0, -4.84, 14.05], [-6.29, -1.21, 14.05], [-2.1, -6.06, 16.34], [2.1, -6.06, 16.34], [-8.39, 0.0, 17.87], [-4.2, 0.0, 17.87], [0.0, -4.84, 19.4], [-6.29, -1.21, 19.4], [2.1, -6.06, 21.69], [-2.1, -6.06, 21.69], [-4.2, -0.03, 23.98], [-6.25, -3.63, 24.0], [-6.29, -1.24, 25.59], [0.03, -4.85, 25.5], [2.09, -6.09, 27.0], [-2.05, -6.05, 27.07], [-4.14, -0.02, 29.15], [2.68, -5.43, 43.62], [3.28, -7.16, 42.4], [-3.91, -5.78, 41.22], [2.69, -5.43, 39.13], [-3.89, -5.77, 37.04], [3.25, -7.16, 35.84], [2.66, -5.4, 34.66], [-3.89, -6.0, 32.54], [-2.71, -4.39, 43.62], [-2.11, -6.12, 42.4], [-0.92, -4.74, 41.22], [-2.71, -4.39, 39.13], [-0.89, -4.74, 37.0], [-2.09, -6.1, 35.83], [-2.76, -4.39, 34.62], [0.51, -5.0, 32.37], [-5.11, -2.32, 43.62], [-4.51, -4.04, 42.4], [-3.31, -2.66, 41.22], [-5.11, -2.32, 39.13], [-3.28, -2.66, 37.02], [-4.49, -4.04, 35.85], [-5.16, -2.3, 34.66], [-4.16, -3.53, 32.45], [0.29, -3.36, 43.62], [0.88, -5.08, 42.4], [2.08, -3.7, 41.22], [0.29, -3.35, 39.13], [2.1, -3.71, 37.03], [0.87, -5.08, 35.81], [0.29, -3.32, 34.6], [-6.54, -2.94, 31.92], [-2.11, -1.28, 43.62], [-1.51, -3.01, 42.4], [-0.32, -1.62, 41.22], [-2.11, -1.28, 39.13], [-0.32, -1.64, 37.04], [-1.5, -3.02, 35.81], [-2.12, -1.3, 34.61], [-0.23, -1.45, 32.5], [-0.31, -6.47, 43.62], [-3.91, -0.93, 42.4], [1.48, -6.81, 41.22], [-0.31, -6.47, 39.13], [1.47, -6.82, 37.01], [-3.91, -0.94, 35.79], [-0.32, -6.47, 34.55], [2.07, -6.96, 32.44], [-7.51, -0.24, 43.62], [-6.91, -1.97, 42.4], [-5.71, -0.58, 41.22], [-7.5, -0.24, 39.13], [-5.67, -0.58, 37.02], [-6.92, -1.96, 35.86], [-7.52, -0.2, 34.74], [-5.88, -0.48, 32.45]], "largest_force_eV_per_A": 0.068}, "notes_on_the_results": {"warnings": ["RbNdS₂'s bare levels, and so the dipole, are those of its partly filled plane, and may be far from a real surface's. So may the line-up, where the crystals hardly bond.", "The Fermi level has reached r²SCAN's own valence band, whose carriers hold it back, so the barriers are less sure. The edges are read just behind the relaxed atoms.", "The joined cell has rearranged, moving an atom of Ga in Ta₂GaC by 1.4 Å, and another search could end elsewhere."]}, "run_times": ["structure search with the learned potential PET-MAD and D3 (104 atoms): 149 s on 16 vCPUs (AMD EPYC).", "r²SCAN+rVV10 potentials and edges of a bulk crystal in our DFT code (4 atoms): 6 s on 16 vCPUs (AMD EPYC).", "HSE06 band edges of a bulk crystal in our DFT code (4 atoms): 14 s on 16 vCPUs (AMD EPYC).", "r²SCAN+rVV10 relaxation of a slab in our DFT code, 5 runs (48 to 104 atoms): 40 to 609 s each on 16 vCPUs (AMD EPYC, Intel Xeon).", "r²SCAN+rVV10 single point of a slab in our DFT code, 2 runs (104 atoms): 181 to 273 s each on 60 vCPUs (AMD EPYC, Intel Xeon).", "r²SCAN+rVV10 single point of a slab in our DFT code, 3 runs (48 to 56 atoms): 54 to 65 s each on 16 vCPUs (AMD EPYC)."]}